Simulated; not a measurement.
{"formula": "MnAs4", "space_group": "C2/m", "property": "orbital make-up of the electronic states", "method": {"name": "r²SCAN, with Löwdin's projections of the states", "program": "our DFT code", "known_error": "In our tests on 61 crystals, our DFT code and VASP agreed within 0.05 eV on a centre and 1 point on a share nine times in ten, but another choice of orbitals often changes a share by 10 to 60% of itself, and typically moves a centre by 0.1 eV, or by 0.3 for an early metal's d and 0.7 for a metal's p."}, "notes": ["Our DFT code projects the states on free atoms' orbitals, made orthogonal by Löwdin's method, and our own script averages over energy, so counts and shares are approximate.", "A shell's centre is the mean energy of the middle 80% of its filled states, over all its element's atoms, and its marks are the means around their 10% and 90% points. Its count includes its share of the bonds, so a formally empty shell has one too.", "Energies are from the Fermi level, and states are counted down to −12 eV, or −17 for As 4s and As 4p. A shell may have gaps between its marks, so its centre is a mean and needn't be a level. Weight in a distant band can pull a mark far out, and the centre too.", "Densities of states are of both spins, and are converged to about 5%, except beside narrow peaks and in dips. Those at the Fermi level are averaged over about 0.1 eV, so beside a steep edge they take in its tail.", "The rest of the states lies in shells that aren't named, such as most elements' outer s, or in no orbital, as between the atoms. Most metals' empty p shells aren't projected on, so their neighbours' counts and shares take in part of that weight.", "The remaining notes are on the crystal's structure and ground state.", "r²SCAN can give a metal moments that are too large, or that the real one lacks, and can choose the wrong order."], "caution": "The crystal's structure or ground state is in some doubt; see the notes after the results.", "values": {"filled_shells": {"Mn 3d": {"electrons_per_atom": 5.5, "centre_eV": -3.46, "lower_mark_eV": -4.8, "upper_mark_eV": -1.4}, "As 4s": {"electrons_per_atom": 1.7, "centre_eV": -11.46, "lower_mark_eV": -14.3, "upper_mark_eV": -5.8}, "As 4p": {"electrons_per_atom": 3.4, "centre_eV": -3.96, "lower_mark_eV": -8.6, "upper_mark_eV": -1.4}}, "states_at_the_fermi_level_per_eV_per_atom": 0.35, "mean_states_per_eV_per_atom_in_ranges_from_the_fermi_level": {"−1.5 to 0 eV": 0.32, "−0.3 to 0 eV": 0.31, "0 to 0.3 eV": 0.38, "0 to 1.5 eV": 0.54}, "shares_at_the_fermi_level_percent": {"As 4p": 57, "Mn 3d": 29, "As 4s": 8, "the rest": 5}, "states_at_the_fermi_level_per_eV_per_atom_of_its_element": {"Mn 3d": 0.51, "As 4s": 0.035, "As 4p": 0.25}}, "structure": {"cell": {"a": 10.935, "b": 3.893, "c": 5.259, "beta": 106.01}, "sites": [["Mn", "2a", 0, 0, 0], ["As", "4i", 0.2306, 0, 0.3377], ["As", "4i", 0.4404, 0, 0.2598]], "relaxed_in": "r²SCAN", "starting_structure": "a guess, made by putting other elements into another crystal's structure, and relaxing or resizing it with learned potentials"}, "ground_state": {"method": "r²SCAN", "program": "our DFT code", "energy_above_hull_meV_per_atom": 74, "magnetic_order": "antiferromagnetic"}, "notes_on_the_results": {"notes": ["Within 1.5 eV of the Fermi level the density of states, per eV and atom and averaged over about 0.1 eV, is highest (0.77) at +1.40 eV. Within 1.5 eV of the Fermi level it is lowest (0.25) at the lower end of that range.", "The remaining notes are on the crystal's structure and ground state.", "In its magnetic order, a distortion shifts atoms by up to 0.01 Å, which is averaged out in the structure that is given."]}, "run_times": {"this_property": ["Our DFT code, r²SCAN single point with density of states (20 atoms, 300 k-points, 1,296-point k-mesh for the density of states, spin-polarised): 13 min on 16 vCPUs (Intel Xeon)."]}}